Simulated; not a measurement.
{"series": "Thermal ALD from TiI4 and AlI3 and then H2", "what_changes": "the film or its face", "about": "These values are gathered from the members' own records, and the series may have further members that aren't given here. A pair of members is compared in the methods that have both. The methods disagree on it if two put it in opposite orders, each by more than any stated margin, and it's otherwise too close to tell if one is within that margin. Signs are counted likewise. A percentage is null where the mean size is within the margin. Agreement between methods doesn't show that they're right.", "quantities": [{"quantity": "the width of the film's window of self-limited growth up to 400 °C, in K (25 for each temperature in it)", "methods_and_checks": ["Our own mean-field simulations of thermal ALD on one face of the film, every 25 °C from 50 to 650 °C, with rate constants from plane-wave DFT: rev-vdW-DF2's structures and vibrations, and each functional's single points. Doses are 10 Pa of the precursor for 2 s and 100 Pa of each co-reactant for 10 s. optB88-vdW is close kin to rev-vdW-DF2, and RPBE has no dispersion, which can give a molecule a false barrier to landing. The model has only the film's own surface and buries free carbon only where a quantity says so, so it can miss the decomposition that ends a real window. It assumes that by-products never return, so that an uphill cycle can run, that a dose of Si or B limits itself, and that just one layer of a compound film can react in a cycle, and mixes freely. It also assumes that H and a co-reactant's own species don't crowd the precursor's, though in DFT's layers they do. Many windows rest on that, so a note gives rev-vdW-DF2's value with shared crowding where it differs. Each cycle has its own list of steps, whose choice can change a carbon-bearing precursor's growth hundreds of times, and decide whether there is any. A full layer can jam, since a step's products need their whole size in it, which can give a false lack of growth. Growth can be very sensitive to those sizes: making one residue 7% smaller cut one cycle's a hundredfold, and giving fragments that differ only in H their own sizes, in place of one, moved some onsets by over 200 K, in several functionals alike. Growth counts as the film's where it's near its composition, the precursor doesn't go on depositing with its residues, and no one foreign solid stays favoured, with over one atom a nm² of its foreign elements on the face, through all the doses (in unlimited growth, the precursor's) of the last cycle, or of most of the last ones where they swing. One usually is after some dose, so a real film may be impure. Growth doesn't count as self-limited where a longer dose of the precursor, or of a co-reactant with Al or Zn, was found to raise the deposit steeply, to several layers. All four functionals put every checked deposition from a halide, a carbonyl or RuO4 too far uphill, by about half of its enthalpy's mean size, so a lack of growth, or etching, may be false even where they agree. This model missed our pass mark against published processes (70% of each outcome right, and temperatures within 50 K, better than guessing their median and 75% in order). So did an earlier version, whose cases guided its changes. It ran at its own doses, on flat faces, and is fitted to no case, but wasn't built blind to any. Growth counted, self-limited or not, at any temperature that the paper tried, unless one foreign solid stayed favoured. The figures are rev-vdW-DF2's. Its new cases are too few for a pass. Of 6 processes that grew the metal, it grew it in 3, but all of those are just old cases with one more dose. In 6 that grew an oxide or a nitride, it grew no metal, but nothing else either. For 7 precursors, its temperatures of decomposition were a mean 219 K from the published ones (42% of the absolute temperature; +162 K with its sign), or 120 K (23%; +40 K) if their carbon can become graphite, against 85 K for guessing their median. Many of the published ones are only upper bounds, and one is disputed. On the old cases, which are no test of the changes, it grew the metal in 19 of the 24 that did (RPBE in 4, and rev-vdW-DF2 in 2 if every adsorbate crowds every other), and wrongly in 3 of the 11 that didn't. It was off by 78 K (16%; +58 K) in 18 lowest reported temperatures of growth, against 47 K for guessing, and by 267 K (50%; +255 K) in 8 of decomposition, or 126 K (24%; +37 K) with graphite, against 86 K. Temperatures outside 50 to 650 °C count as those ends, and without graphite 9 of the 15 precursors didn't decompose below 650 °C. Most of the processes that grew the metal burn the ligands of Ru, Rh or Ir, and none confirms the model's growth from a chloride, or of a silicide or an aluminide. The model also missed our pass mark on published processes for Co, Cu, Ni, Pt, W and four nitrides, with no silicide or aluminide among them. They were listed beforehand, but the model was then changed after runs on closely related cycles, and a few weren't calculated. In rev-vdW-DF2 it grew the metal in 13 of 15 that did (7 if every adsorbate crowds every other, and 4 in RPBE), though two of those were only a Cu precursor's own decomposition. The count stayed at 13 until more of nitrogen's steps were added, which made it 14, but that came after these results had been seen, so the gain is no test. It grew the metal in just 2 of 12 more that had been set aside as poorer tests. It grew a conducting nitride in 2 of 10 that did, and only from 450 °C. Of 28 that gave an oxide, another nitride or nothing, it wrongly grew the conductor in 11 (4 with that crowding), and nothing in 14. With O₂ or O₃ as the only co-reactant, all 12 processes of Co, Cu, Ni and W really gave oxides, but it gave the metal in 7. It was off by a mean 122 K (23% of the absolute temperature; +89 K with its sign) in 11 lowest reported temperatures of growth, most of all on the nitrides, against 79 K for guessing their median. In 11 temperatures of decomposition, many only bounds and none on Cu or Ni, it was off by 264 K (51%; +264 K), or 135 K (26%; +84 K) with graphite, against 66 K. Those figures count as 650 °C the 2 that didn't grow below that, and the 7 that didn't decompose (1 with graphite)."], "members": [{"member": "Al₃Ti(110)", "note": "TiI3 (which is assumed to be as volatile as TiBr3) leaves as fast as its vapour pressure in the model allows at 200 to 275 °C in r²SCAN+rVV10; 200 to 225 °C in optB88-vdW. That rate is an upper bound, and the pressure can be several powers of ten off, so any etching, onset or end of growth there is unsure. In rev-vdW-DF2 at 275 to 400 °C a dose converts or removes nearly all of the main solid in the one layer within reach, so with a deeper reach it might go on.", "rev-vdW-DF2": 0.0, "r²SCAN+rVV10": 0.0, "optB88-vdW": 0.0, "RPBE": 0.0}, {"member": "γ-TiAl(110)", "note": "TiI3 (which is assumed to be as volatile as TiBr3) leaves as fast as its vapour pressure in the model allows at 200 to 225 °C in r²SCAN+rVV10; 200 to 225 °C in optB88-vdW. That rate is an upper bound, and the pressure can be several powers of ten off, so any etching, onset or end of growth there is unsure. In rev-vdW-DF2 at 275 to 400 °C a dose converts or removes nearly all of the main solid in the one layer within reach, so with a deeper reach it might go on. Near or below the simulated amounts of I*, DFT's layers rebuild the face or react, so their saturation is unsure, and a real face may go on reacting.", "rev-vdW-DF2": 0.0, "r²SCAN+rVV10": 0.0, "optB88-vdW": 0.0, "RPBE": 0.0}], "agreement": {"margin": 25.0, "all methods but RPBE": {"on_each_member's_sign": {"agree": 0, "disagree": 0, "too_close_to_tell": 2}, "on_each_pair's_order": {"agree": 0, "disagree": 0, "too_close_to_tell": 1}}, "all methods": {"on_each_member's_sign": {"agree": 0, "disagree": 0, "too_close_to_tell": 2}, "on_each_pair's_order": {"agree": 0, "disagree": 0, "too_close_to_tell": 1}}, "r²SCAN+rVV10 against rev-vdW-DF2": {"on_each_member's_sign": {"agree": 0, "disagree": 0, "too_close_to_tell": 2}, "on_each_pair's_order": {"agree": 0, "disagree": 0, "too_close_to_tell": 1}, "mean_difference": 0.0, "mean_absolute_difference_as_percent_of_the_mean_size": null, "mean_absolute_difference_in_changes_between_members_as_percent_of_their_mean_size": null}, "optB88-vdW against rev-vdW-DF2": {"on_each_member's_sign": {"agree": 0, "disagree": 0, "too_close_to_tell": 2}, "on_each_pair's_order": {"agree": 0, "disagree": 0, "too_close_to_tell": 1}, "mean_difference": 0.0, "mean_absolute_difference_as_percent_of_the_mean_size": null, "mean_absolute_difference_in_changes_between_members_as_percent_of_their_mean_size": null}, "RPBE against rev-vdW-DF2": {"on_each_member's_sign": {"agree": 0, "disagree": 0, "too_close_to_tell": 2}, "on_each_pair's_order": {"agree": 0, "disagree": 0, "too_close_to_tell": 1}, "mean_difference": 0.0, "mean_absolute_difference_as_percent_of_the_mean_size": null, "mean_absolute_difference_in_changes_between_members_as_percent_of_their_mean_size": null}}}]}